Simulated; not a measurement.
{"series": "Nb clusters on Ru(0001), with a quarter layer of O in hcp hollows (2×2)", "what_changes": "the number of atoms", "about": "These values are gathered from the members' own records, and the series may have further members that aren't given here. A pair of members is compared in the methods that have both. The methods disagree on it if two put it in opposite orders, each by more than any stated margin, and it's otherwise too close to tell if one is within that margin. Signs are counted likewise. A percentage is null where the mean size is within the margin. Agreement between methods doesn't show that they're right.", "quantities": [{"quantity": "energy per atom over the bulk metal, in eV", "methods_and_checks": ["Slab DFT in our DFT code, on the lowest flat and heaped clusters that a search with learned potentials and DFT found. Each semilocal method relaxed those, and any hybrid's or VASP's values are single points. A positive binding is a gain. One that breaks or much stretches a bond of the slab counts as reacted, and is used only where no other was found, or where most clusters react. A cluster is heaped if an atom sits on top of others, or stands over 1.2 Å above one and clearly further from the slab, so an upright one counts. Any other is called flat, and can be tilted, puckered or even three-dimensional. Either may be a saddle. This method missed our own marks against measurements. In r²SCAN+rVV10, dimers' binding on metals had a median error of 47% (0.09 eV; always guessing the measured median gives 34%), too strong in 6 of 14, with the right sign in 10 of 11 changes over 0.1 eV. Lone atoms' binding, nearly all on metals, had a median error of 26% (0.53 eV; always guessing the measured median gives 15%), too strong in 21 of 26, with the right sign in 48 of 62 changes over 0.1 eV. Whether the flat cluster of six is the lower gave the observed wetting in 50 of 59 pairs, and wrongly said 'wets' in 9 and 'does not wet' in 0, while guessing that metals alone are wetted gets 50. No nitride, silica or passivated face was among these. The search can miss a form's lowest cluster, and the slab, its mesh or a sheet's cell can be too small. A search of twice the effort from another seed, on 25 random pairs whose surface mostly stays intact, ended over 0.1 eV lower for 8 of 129 structures and as much higher for 1 (by at most 1.2 eV, or 11% of that one's binding against free atoms). It found 6 forms that the first hadn't, and missed 3. With a denser mesh (and a metal one layer thicker) or a wider sheet, the binding per atom of 12 clusters of four against free atoms moved by at most 0.09 eV (2%). Heaped less flat moved by at most 0.11 eV (10% of its mean size), but for one case whose new search missed the lowest heap, by 2.0 eV."], "members": [{"member": "2 atoms", "note": "The surface reacts, and a lower structure may well have been missed.", "r²SCAN+rVV10": -1.52, "RPBE": -1.63, "PBEsol": -1.25}, {"member": "3 atoms", "note": "The surface reacts, and a lower structure may well have been missed.", "r²SCAN+rVV10": -1.57, "RPBE": -1.63, "PBEsol": -1.33}], "agreement": {"margin": 0.04, "all methods": {"on_each_member's_sign": {"agree": 2, "disagree": 0}, "on_each_pair's_order": {"agree": 0, "disagree": 0, "too_close_to_tell": 1}}, "RPBE against r²SCAN+rVV10": {"on_each_member's_sign": {"agree": 2, "disagree": 0}, "on_each_pair's_order": {"agree": 0, "disagree": 0, "too_close_to_tell": 1}, "mean_difference": -0.085, "mean_absolute_difference_as_percent_of_the_mean_size": 5.5, "mean_absolute_difference_in_changes_between_members_as_percent_of_their_mean_size": 100.0}, "PBEsol against r²SCAN+rVV10": {"on_each_member's_sign": {"agree": 2, "disagree": 0}, "on_each_pair's_order": {"agree": 1, "disagree": 0}, "mean_difference": 0.255, "mean_absolute_difference_as_percent_of_the_mean_size": 16.5, "mean_absolute_difference_in_changes_between_members_as_percent_of_their_mean_size": 60.0}}}]}